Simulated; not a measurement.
{"formula": "Ba2AlS4", "space_group": "P-1", "property": "band gap", "method": {"name": "HSE06, without phonons or spin–orbit coupling, but for the values that name the coupling", "program": "dft", "known_error": "In our tests on 150 semiconductors to which it gave 1 to 4 eV, HSE06 missed the measured gap by 0.3 eV on average, and was up to about 1 eV too narrow in ionic ones."}, "notes": ["Coordinates of k are in the reciprocal axes of the conventional cell."], "values": {"band_gap_eV": 2.89, "gap_type": "direct", "valence_top_at": "zone-boundary point k = (0.5, 0, 0)", "conduction_bottom_at": "zone-boundary point k = (0.5, 0, 0)", "least_direct_gap_eV": 2.89, "band_gap_with_spin_orbit_eV": 2.89}, "structure": {"cell": {"a": 6.19, "b": 9.874, "c": 12.732, "alpha": 104.14, "beta": 90.32, "gamma": 91.25}, "sites": [["Ba", "2i", 0.2361, 0.0753, 0.384], ["Ba", "2i", 0.2502, 0.4209, 0.1026], ["Ba", "2i", 0.255, 0.9017, 0.853], ["Ba", "2i", 0.2567, 0.6239, 0.4735], ["Al", "2i", 0.1779, 0.8023, 0.1182], ["Al", "2i", 0.3188, 0.2021, 0.6965], ["S", "2i", 0.076, 0.3456, 0.3127], ["S", "2i", 0.1849, 0.2313, 0.8648], ["S", "2i", 0.235, 0.3305, 0.584], ["S", "2i", 0.2455, 0.0231, 0.1155], ["S", "2i", 0.2555, 0.6486, 0.9647], ["S", "2i", 0.2677, 0.9717, 0.6117], ["S", "2i", 0.3182, 0.7469, 0.2682], ["S", "2i", 0.4159, 0.3446, 0.3136]], "relaxed_in": "r²SCAN+rVV10", "starting_structure": "a guess, made by putting other elements into another crystal's structure, and relaxing or resizing it with learned potentials"}, "ground_state": {"method": "r²SCAN+rVV10", "program": "dft", "energy_above_hull_meV_per_atom": 0, "band_gap_eV": 2.09, "magnetic_order": "none"}, "notes_on_the_results": {"notes": ["The valence bands are as high at the zone-boundary point k = (0.5, 0, −0.5), to within 0.01 eV.", "Spin–orbit coupling doesn't change the gap in r²SCAN on this structure, and so is taken not to change HSE06's."]}, "run_times": {"this_property": ["HSE06 single point with band energies (28 atoms, 12 k-points, bands at 4 k-points): 41 s on 32 vCPUs (AMD EPYC).", "r²SCAN single point, 2 runs (28 atoms): 11 s (18 k-points) and 25 s (60 k-points) on 16 vCPUs (AMD EPYC).", "r²SCAN single point with band energies, 3 runs (28 atoms, 18 k-points): from 15 s (bands at 15 k-points) to 42 s (bands at 87 k-points) on 16 vCPUs (AMD EPYC), summing to 80 s.", "r²SCAN+SOC single point with band energies (28 atoms, 18 k-points, with a search for the band edges over many further k-points): 55 s on 16 vCPUs (AMD EPYC).", "Together these used 67 vCPU-minutes.", "Of these, the runs added for a study of the band edges with spin–orbit coupling (methods run: r²SCAN, r²SCAN+SOC) used 46 vCPU-minutes.", "A calculation may also rest on runs that weren't added for it."]}}